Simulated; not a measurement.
{"material": "Im-3m V(110) on R-3 Zn₂SiO₄(11-20)", "family": "metals on semiconductors and insulators", "design": {"substrate": "Zn2SiO4", "film": "V", "fit": 1}, "method": "One abrupt interface between two stoichiometric slabs in vacuum, at 0 K, with the film strained to the substrate. Indices are on the axes of each space group's standard setting. Each crystal was relaxed beforehand in r²SCAN+rVV10 in VASP. The learned potential PET-MAD ranked its faces and endings, and with D3 chose the arrangement, and but for magnetic metals and some other magnets set the film's thinning and inner displacements and each slab's far face, which DFT holds as they are. r²SCAN+rVV10 in our DFT code (PAW, 480 eV, dipole correction) relaxed up to 6 Å on each side of the interface, and the same atoms of each slab alone, for up to three pairs of endings. The values are those of the pair with the highest work of separation less the cost of its two cuts, which is the potential's less what the bare slabs gain in DFT. Band edges are those of the unstrained bulk crystals in HSE06, plus any spin–orbit shift from r²SCAN in VASP, lined up by the atoms' potentials in each slab's middle, and followed to the interface along any field there.", "check_against_measurements": {"summary": "The barriers were compared with published measurements on 249 pairs, whatever face was measured and with a pair's two barriers related by its measured gap, and were 0.45 eV off for electrons and 0.53 for holes (root mean square), with the largest misses on wide gaps. Their differences between two substrates under one metal beat predicting none, though for electrons only narrowly without the gaps of over 5 eV, but those between two metals on one substrate didn't: they were 0.44 eV off against 0.38, though 70% of those measured at 0.2 eV or more had the right sign. The works were compared with those of 62 pairs, mostly from liquid drops on ceramics or glass and then raised by 28% (the median by which the solid metals' calculated surface energies exceed their liquids' measured surface tensions), and were 0.76 J/m² too high on average, most of all on nitrides, SiC and diamond, and their differences were worse than predicting none (1.04 against 0.54 J/m²). The dipole is unchecked. Where two metals' barriers were calculated to differ by 0.65 eV or more, the measured difference was typically a third of that, so a ranking of metals is the calculation's, and may not hold in real contacts. The 25 electron barriers that were calculated at 0.6 eV or less, with 1.5 eV or more for holes, were 0.5 eV too low on average. About a fifth of the library was added after this comparison: most of its magnets, ordered alloys and semimetals, every crystal of over 24 atoms, and those with Pr, Nd or a noble gas. Eleven electron barriers with those metals, seven of them Cr's, were then 0.77 eV off, or 0.43 without Cr on BN, which was 2.2 eV too low. Three more were stopped unfinished.", "properties": {"electron barrier": {"bar": "missed, with an error in a change of substrate of 0.63 eV, against a bar of 0.40 and 1.31 for predicting no change", "least_change_taken_as_resolved": "0.65 eV"}, "hole barrier": {"bar": "missed, with an error in a change of substrate of 0.80 eV, against a bar of 0.40 and 1.71 for predicting no change", "least_change_taken_as_resolved": "0.8 eV"}}, "failed": {"a barrier's change between two metals on one substrate": "an error of 0.44 eV, against a bar of 0.40 and 0.38 for predicting no change", "work of separation": "an error in a change of 1.04 J/m², against a bar of 0.45 and 0.54 for predicting no change"}}, "known_limit": "Against measurements of liquid metals on crystals with a gap, this method's works of separation did worse than predicting no change. They are those of ideal, clean faces, and can be many times the measured ones, above all on diamond, SiC and nitrides.", "warnings": ["V is taken to have no magnetic order, and so has no spin here, whether or not r²SCAN would give it a moment.", "Only those faces of Zn₂SiO₄ that have small cells were tried, so it may have one of lower energy.", "Nothing tests how far the two crystals would react in time, or whether this interface could be grown. Other faces, endings or oxygen contents can give very different values."], "substrate": {"formula": "Zn2SiO4", "space_group": "R-3", "lattice_lengths_A": [13.916, 13.916, 9.281], "face": "(11-20)", "cells_in_the_ending": 1, "outer_planes_before_relaxing": "O, O₂ at 0.4 Å, Zn₂Si at 1.2 Å, Zn₂Si at 1.6 Å", "on_the_relaxed_bare_face": "each element's outermost atom lies at a depth of 0.0 Å for O, 0.8 Å for Zn and 0.9 Å for Si", "hse06_gap_eV": 4.85, "r2scan_rvv10_gap_without_spin_orbit_coupling_eV": 3.43, "spin_orbit_coupling_included": true, "bare_ionisation_energy_eV": 9.25, "bare_electron_affinity_eV": 4.4}, "film": {"formula": "V", "space_group": "Im-3m", "lattice_lengths_A": [2.979, 2.979, 2.979], "face": "(110)", "cells_in_the_ending": 1, "outer_planes_before_relaxing": "V, V at 2.1 Å", "note": "The lattice lengths are the unstrained crystal's, and the bare levels the strained film's.", "bare_work_function_eV": 5.0}, "fit": "12 cells of V(110) on 1 of Zn₂SiO₄(11-20), with [001] along [1-10-1], in 74.6 Å² and 198 atoms; the film is strained by +3.9% and −4.6% in the plane and +0.2% along its normal", "values": {"electron_barrier_eV": 1.52, "hole_barrier_eV": 3.33, "work_of_separation_J_per_m2": 3.02, "shortest_distance_across_A": 1.98, "interface_dipole_eV": -0.93}, "standard_errors": {}, "definitions": {"electron_barrier_eV": "The substrate's conduction edge less the Fermi level.", "hole_barrier_eV": "The Fermi level less the substrate's valence edge.", "work_of_separation_J_per_m2": "The energy to part the interface into two relaxed slabs, with the film still strained.", "shortest_distance_across_A": "The shortest distance between an atom of the substrate and one of the film.", "interface_dipole_eV": "How far joining raises the film's levels against the substrate's, from where a common vacuum level puts them."}, "search": ["the learned potential PET-MAD, with D3's dispersion, relaxed 32 placings, and has a work of separation of 3.02 J/m² for this one", "Zn₂SiO₄ ends, before relaxing and in one cell of its face, in O, O₂ at 0.4 Å, Zn₂Si at 1.2 Å, Zn₂Si at 1.6 Å"], "other_endings": [], "bonding": "shortest distance across 1.98 Å (V–O, the film's atom first); contacts within 1.17 times their covalent radii and 0.7 Å of both atoms' shortest: V–O 12.1 per nm² at 1.98–2.51 Å, V–Zn 12.1 per nm² at 2.61–3.20 Å", "structure": {"cell_A": [[8.61, 0.0, 0.0], [3.335, 8.661, 0.0], [0.0, 0.0, 46.08]], "symbols": "O O O Zn Zn Si Zn Si Zn O O O O O O O O O Zn Zn Si Si Zn Zn O O O O O O O O O Zn Si Zn Si Zn Zn O O O O O O Zn Zn Si Zn Si Zn O O O O O O O O O Zn Zn Si Si Zn Zn O O O O O O O O O Zn Si Zn Si Zn Zn O O O O O O Zn Zn Si Zn Si Zn O O O O O O O O O Zn Zn Si Si Zn Zn O O O O O O O O O Zn Si Zn Si Zn Zn O O O V V V V V V V V V V V V V V V V V V V V V V V V V V V V V V V V V V V V V V V V V V V V V V V V V V V V V V V V V V V V V V V V V V V V V V V V", "substrate_atoms": 126, "positions_from_the_learned_potential_A": [[4.06, 8.27, 7.13], [9.6, 6.92, 7.17], [8.68, 4.38, 7.03], [10.82, 8.16, 7.78], [8.24, 3.01, 8.13], [9.25, 5.58, 7.94], [3.7, 4.58, 8.58], [4.64, 7.5, 8.42], [2.53, 1.47, 8.98], [5.05, 5.88, 8.36], [6.01, 8.24, 9.0], [10.5, 4.94, 8.87], [4.01, 2.66, 8.87], [8.17, 5.96, 9.16], [3.31, 7.55, 9.38], [6.56, 3.19, 9.05], [5.83, 0.62, 9.0], [9.34, 2.07, 9.35], [6.49, 5.13, 9.49], [7.94, 7.85, 9.48], [5.45, 2.11, 9.51], [9.3, 2.24, 10.98], [10.29, 5.18, 10.79], [11.49, 8.02, 11.13], [5.24, 2.15, 11.14], [9.06, 3.77, 11.44], [8.2, 1.23, 11.62], [6.11, 5.15, 11.4], [9.96, 6.92, 11.52], [2.2, 1.71, 11.37], [7.56, 7.92, 11.45], [3.49, 4.74, 11.59], [4.5, 7.25, 11.87], [3.66, 2.84, 12.05], [4.74, 5.68, 12.12], [5.88, 8.57, 12.1], [8.73, 7.42, 12.46], [6.54, 1.64, 12.5], [7.59, 4.56, 12.53], [9.29, 8.66, 13.35], [8.29, 6.16, 13.41], [7.02, 3.11, 13.67], [4.93, 5.55, 13.74], [3.66, 2.5, 14.0], [2.65, 0.01, 14.06], [4.36, 4.1, 14.88], [5.41, 7.02, 14.91], [3.22, 1.24, 14.95], [6.17, 0.09, 15.29], [7.24, 3.01, 15.29], [8.39, 5.87, 15.36], [7.51, 1.45, 15.67], [8.51, 3.95, 15.74], [4.46, 0.77, 15.89], [9.87, 6.97, 15.94], [2.03, 1.71, 15.98], [5.86, 3.54, 15.98], [3.86, 7.43, 16.03], [2.96, 4.9, 16.03], [6.76, 6.51, 16.2], [0.49, 0.66, 16.49], [1.65, 3.53, 16.54], [2.69, 6.43, 16.54], [6.62, 6.56, 17.83], [4.32, 0.8, 17.83], [5.49, 3.67, 17.88], [2.55, 6.48, 18.17], [6.35, 8.09, 18.34], [5.45, 5.56, 18.34], [8.72, 0.79, 18.39], [3.95, 2.62, 18.39], [8.05, 6.03, 18.43], [1.51, 3.56, 18.48], [6.07, 0.38, 18.63], [7.07, 2.88, 18.7], [9.53, 7.13, 19.01], [7.34, 1.32, 19.08], [8.41, 4.24, 19.08], [2.76, 3.09, 19.42], [3.9, 5.97, 19.46], [1.62, 0.23, 19.49], [3.32, 4.33, 20.31], [2.31, 1.83, 20.37], [4.38, 7.44, 20.63], [7.57, 1.22, 20.7], [9.63, 6.83, 20.96], [8.63, 4.34, 21.02], [10.33, 8.43, 21.84], [8.05, 2.69, 21.87], [9.19, 5.57, 21.91], [3.57, 4.42, 22.23], [4.64, 7.34, 22.24], [2.41, 1.55, 22.31], [4.91, 5.79, 22.66], [5.9, 8.29, 22.67], [10.45, 5.08, 22.81], [3.93, 2.62, 22.84], [8.02, 6.06, 22.96], [3.26, 7.91, 22.9], [6.52, 3.08, 23.05], [5.62, 0.55, 23.05], [9.39, 2.17, 23.19], [6.51, 4.97, 23.43], [7.61, 7.88, 23.52], [5.31, 2.09, 23.52], [9.32, 2.23, 24.82], [10.34, 5.09, 24.72], [11.6, 8.14, 24.77], [5.12, 2.14, 25.14], [9.04, 3.78, 25.32], [8.12, 1.29, 25.44], [6.22, 5.12, 25.38], [10.06, 6.97, 25.13], [2.14, 1.65, 25.37], [7.62, 7.99, 25.53], [3.54, 4.66, 25.33], [4.6, 7.22, 25.42], [3.52, 2.75, 26.26], [4.74, 5.65, 25.78], [5.8, 8.54, 26.36], [9.0, 7.52, 26.2], [6.46, 1.98, 26.49], [7.56, 4.27, 26.56], [9.91, 8.55, 27.17], [8.76, 6.39, 27.39], [4.66, 5.64, 27.47], [8.71, 2.82, 39.05], [1.54, 2.82, 37.06], [8.72, 2.82, 34.94], [1.55, 2.82, 32.81], [8.77, 2.8, 30.71], [1.62, 2.81, 28.54], [7.16, 0.65, 39.05], [8.6, 0.66, 37.06], [7.17, 0.66, 34.94], [8.6, 0.65, 32.79], [7.18, 0.62, 30.67], [8.47, 0.61, 28.34], [8.94, 7.15, 39.05], [10.38, 7.15, 37.06], [8.95, 7.15, 34.94], [10.39, 7.15, 32.81], [8.95, 7.13, 30.71], [10.33, 7.04, 28.63], [7.39, 4.98, 39.05], [8.83, 4.99, 37.06], [7.4, 4.99, 34.94], [8.85, 4.98, 32.84], [7.43, 4.98, 30.78], [8.91, 4.89, 28.74], [5.84, 2.82, 39.05], [7.28, 2.82, 37.06], [5.85, 2.82, 34.94], [7.3, 2.82, 32.85], [5.88, 2.82, 30.79], [7.34, 2.82, 28.79], [4.29, 0.65, 39.05], [5.73, 0.66, 37.06], [4.3, 0.66, 34.94], [5.75, 0.65, 32.85], [4.28, 0.66, 30.81], [5.66, 0.66, 28.78], [6.07, 7.15, 39.05], [7.51, 7.15, 37.06], [6.08, 7.15, 34.94], [7.53, 7.15, 32.85], [6.05, 7.17, 30.74], [7.43, 7.11, 28.74], [4.52, 4.98, 39.05], [5.96, 4.99, 37.06], [4.53, 4.99, 34.94], [5.96, 4.99, 32.85], [4.54, 5.0, 30.7], [6.02, 5.0, 28.75], [2.97, 2.82, 39.05], [4.41, 2.82, 37.06], [2.98, 2.82, 34.94], [4.41, 2.82, 32.85], [3.0, 2.85, 30.7], [4.52, 2.8, 28.74], [1.42, 0.65, 39.05], [2.86, 0.66, 37.06], [1.43, 0.66, 34.94], [2.85, 0.66, 32.85], [1.4, 0.66, 30.64], [2.94, 0.74, 28.76], [3.2, 7.15, 39.05], [4.64, 7.15, 37.06], [3.21, 7.15, 34.94], [4.64, 7.17, 32.81], [3.21, 7.15, 30.64], [4.64, 7.33, 28.61], [10.26, 4.98, 39.05], [3.09, 4.99, 37.06], [10.27, 4.99, 34.94], [3.1, 4.99, 32.82], [10.3, 4.98, 30.72], [3.17, 4.99, 28.6]], "relaxed_positions_A": [[4.06, 8.27, 7.13], [9.6, 6.92, 7.17], [8.68, 4.38, 7.03], [10.82, 8.16, 7.78], [8.24, 3.01, 8.13], [9.25, 5.58, 7.94], [3.7, 4.58, 8.58], [4.64, 7.5, 8.42], [2.53, 1.47, 8.98], [5.05, 5.88, 8.36], [6.01, 8.24, 9.0], [10.5, 4.94, 8.87], [4.01, 2.66, 8.87], [8.17, 5.96, 9.16], [3.31, 7.55, 9.38], [6.56, 3.19, 9.05], [5.83, 0.62, 9.0], [9.34, 2.07, 9.35], [6.49, 5.13, 9.49], [7.94, 7.85, 9.48], [5.45, 2.11, 9.51], [9.3, 2.24, 10.98], [10.29, 5.18, 10.79], [11.49, 8.02, 11.13], [5.24, 2.15, 11.14], [9.06, 3.77, 11.44], [8.2, 1.23, 11.62], [6.11, 5.15, 11.4], [9.96, 6.92, 11.52], [2.2, 1.71, 11.37], [7.56, 7.92, 11.45], [3.49, 4.74, 11.59], [4.5, 7.25, 11.87], [3.66, 2.84, 12.05], [4.74, 5.68, 12.12], [5.88, 8.57, 12.1], [8.73, 7.42, 12.46], [6.54, 1.64, 12.5], [7.59, 4.56, 12.53], [9.29, 8.66, 13.35], [8.29, 6.16, 13.41], [7.02, 3.11, 13.67], [4.93, 5.55, 13.74], [3.66, 2.5, 14.0], [2.65, 0.01, 14.06], [4.36, 4.1, 14.88], [5.41, 7.02, 14.91], [3.22, 1.24, 14.95], [6.17, 0.09, 15.29], [7.24, 3.01, 15.29], [8.39, 5.87, 15.36], [7.51, 1.45, 15.67], [8.51, 3.95, 15.74], [4.46, 0.77, 15.89], [9.87, 6.97, 15.94], [2.03, 1.71, 15.98], [5.86, 3.54, 15.98], [3.86, 7.43, 16.03], [2.96, 4.9, 16.03], [6.76, 6.51, 16.2], [0.49, 0.66, 16.49], [1.65, 3.53, 16.54], [2.69, 6.43, 16.54], [6.62, 6.56, 17.83], [4.32, 0.8, 17.83], [5.49, 3.67, 17.88], [2.55, 6.48, 18.17], [6.35, 8.09, 18.34], [5.45, 5.56, 18.34], [8.72, 0.79, 18.39], [3.95, 2.62, 18.39], [8.05, 6.03, 18.43], [1.51, 3.56, 18.48], [6.07, 0.38, 18.63], [7.07, 2.88, 18.7], [9.53, 7.13, 19.01], [7.34, 1.32, 19.08], [8.41, 4.24, 19.08], [2.76, 3.09, 19.42], [3.9, 5.97, 19.46], [1.62, 0.23, 19.49], [3.32, 4.33, 20.31], [2.31, 1.83, 20.37], [4.38, 7.44, 20.63], [7.57, 1.22, 20.7], [9.63, 6.83, 20.96], [8.63, 4.34, 21.02], [10.33, 8.43, 21.84], [8.05, 2.69, 21.87], [9.19, 5.57, 21.91], [3.58, 4.41, 22.24], [4.64, 7.33, 22.24], [2.43, 1.53, 22.31], [4.92, 5.77, 22.64], [5.91, 8.27, 22.66], [10.46, 5.08, 22.8], [3.93, 2.61, 22.85], [8.02, 6.06, 22.96], [3.26, 7.89, 22.9], [6.52, 3.07, 23.04], [5.62, 0.55, 23.04], [9.4, 2.15, 23.15], [6.52, 4.96, 23.45], [7.61, 7.87, 23.53], [5.32, 2.08, 23.53], [9.3, 2.21, 24.77], [10.35, 5.06, 24.72], [11.58, 8.1, 24.78], [5.13, 2.13, 25.15], [9.01, 3.76, 25.25], [8.06, 1.28, 25.33], [6.22, 5.11, 25.4], [10.05, 6.93, 25.17], [2.1, 1.61, 25.35], [7.61, 7.96, 25.52], [3.55, 4.62, 25.32], [4.57, 7.19, 25.44], [3.49, 2.69, 26.25], [4.73, 5.62, 25.79], [5.77, 8.51, 26.37], [8.98, 7.51, 26.21], [6.51, 1.95, 26.48], [7.58, 4.24, 26.56], [9.87, 8.55, 27.19], [8.72, 6.41, 27.45], [4.64, 5.58, 27.49], [8.68, 2.84, 39.1], [1.51, 2.84, 37.12], [8.69, 2.85, 34.99], [1.53, 2.84, 32.84], [8.76, 2.81, 30.79], [1.61, 2.8, 28.62], [7.13, 0.68, 39.1], [8.57, 0.68, 37.12], [7.14, 0.68, 34.99], [8.58, 0.66, 32.83], [7.16, 0.66, 30.72], [8.52, 0.65, 28.52], [8.92, 7.17, 39.1], [10.36, 7.17, 37.12], [8.93, 7.18, 34.99], [10.38, 7.18, 32.85], [8.95, 7.16, 30.77], [10.33, 7.09, 28.69], [7.36, 5.01, 39.1], [8.8, 5.01, 37.12], [7.38, 5.01, 34.99], [8.83, 5.01, 32.88], [7.45, 5.01, 30.81], [8.96, 4.9, 28.75], [5.81, 2.84, 39.1], [7.25, 2.84, 37.12], [5.82, 2.85, 34.99], [7.28, 2.84, 32.89], [5.88, 2.85, 30.84], [7.35, 2.88, 28.81], [4.26, 0.68, 39.1], [5.7, 0.68, 37.12], [4.27, 0.68, 34.99], [5.72, 0.68, 32.89], [4.27, 0.71, 30.85], [5.63, 0.75, 28.76], [6.05, 7.17, 39.1], [7.49, 7.17, 37.12], [6.06, 7.18, 34.99], [7.5, 7.18, 32.88], [6.04, 7.21, 30.8], [7.41, 7.2, 28.81], [4.49, 5.01, 39.1], [5.94, 5.01, 37.12], [4.51, 5.01, 34.99], [5.97, 5.02, 32.9], [4.55, 5.03, 30.77], [6.03, 5.02, 28.78], [2.94, 2.84, 39.1], [4.38, 2.84, 37.12], [2.95, 2.85, 34.99], [4.41, 2.85, 32.9], [2.99, 2.86, 30.78], [4.54, 2.82, 28.73], [1.39, 0.68, 39.1], [2.83, 0.68, 37.12], [1.4, 0.68, 34.99], [2.84, 0.68, 32.88], [1.38, 0.71, 30.73], [2.9, 0.8, 28.75], [3.18, 7.17, 39.1], [4.62, 7.17, 37.12], [3.19, 7.18, 34.99], [4.62, 7.19, 32.85], [3.19, 7.18, 30.72], [4.68, 7.29, 28.67], [10.23, 5.01, 39.1], [3.07, 5.01, 37.12], [10.25, 5.01, 34.99], [3.08, 5.02, 32.84], [10.31, 4.98, 30.78], [3.16, 4.97, 28.67]], "largest_force_eV_per_A": 0.068}, "run_times": ["structure search with the learned potential PET-MAD and D3 (198 atoms): 620 s on 16 vCPUs (AMD EPYC).", "r²SCAN+rVV10 potentials and edges of a bulk crystal in our DFT code (42 atoms): 16 s on 16 vCPUs (Intel Xeon).", "HSE06 band edges of a bulk crystal in our DFT code (42 atoms): 19 s on 60 vCPUs (AMD EPYC).", "r²SCAN+rVV10 relaxation of a slab in our DFT code, 3 runs (72 to 198 atoms): 36 to 698 s each on 16 vCPUs (AMD EPYC).", "r²SCAN+rVV10 single point of a slab in our DFT code (198 atoms): 799 s on 60 vCPUs (Intel Xeon).", "r²SCAN+rVV10 single point of a slab in our DFT code, 2 runs (72 to 126 atoms): 41 to 112 s each on 16 vCPUs (AMD EPYC)."]}